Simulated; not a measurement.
{"formula": "Fr2PbF6", "space_group": "P-3m1", "property": "electric field gradients and quadrupole couplings", "method": {"name": "r²SCAN", "program": "dft", "known_error": "In our tests on 74 crystals, 83 quadrupole couplings of various elements lay typically 10% from the measured ones, and within 25% four times in five, though small ones can be far off."}, "notes": ["The gradients are for atoms at rest. Vzz is the tensor's principal value of largest size.", "Spin–orbit coupling is left out, which can move the gradients at and beside Pb. In our tests it moved some heavy elements' by next to nothing, and Bi's in Bi₂Se₃ by over half.", "We haven't compared a gradient at Fr and Pb with measurement, so the known error doesn't cover it.", "The remaining notes are on the crystal's structure and ground state.", "Rough estimates, from structures that learned potentials relaxed, put some other structures of this formula higher, and DFT didn't calculate them.", "Nearly all the compounds of Fr from which the hull is built are copies of like elements' compounds, so a missing competing phase is likelier than usual.", "The gap of a halide in r²SCAN is typically 25 to 35% too narrow, by our tests.", "With spin–orbit coupling a gap in r²SCAN is usually too narrow, so it needn't be nearer the real one than the gap without."], "values": {"sites": {"Fr": {"Vzz_1e21_V_per_m2": -0.77, "asymmetry": 0.0}, "Pb": {"Vzz_1e21_V_per_m2": 8.01, "asymmetry": 0.0}, "F": {"Vzz_1e21_V_per_m2": 13.2, "asymmetry": 0.05, "Vzz_axis": "towards a neighbouring Pb"}}}, "structure": {"cell": {"a": 6.55, "c": 5.093}, "sites": [["Fr", "2d", "1/3", "2/3", 0.2976], ["Pb", "1a", 0, 0, 0], ["F", "6i", 0.1539, 0.8461, 0.7774]], "relaxed_in": "r²SCAN", "starting_structure": "a guess, made by putting other elements into another crystal's structure, with its cell estimated from like compounds, by learned potentials and a fit to DFT's volumes"}, "ground_state": {"method": "r²SCAN", "program": "dft", "energy_above_hull_meV_per_atom": 0, "magnetic_order": "none"}, "notes_on_the_results": {"notes": ["Among the atoms of F, Vzz lies along 3 different directions.", "By Löwdin's projections, F's p orbital along the axis of Vzz holds 1.75 electrons, and the two across it 1.96 each on average. These counts move charge from anions to cations, so they compare only between sites with like neighbours, and to about 0.03 electron. In our tests such counts followed large changes of a gradient, but not always those of about 10%."]}, "run_times": {"this_property": ["r²SCAN single point with electric field gradients (9 atoms, 243 k-points): 19 s on 4 vCPUs (Intel Xeon).", "r²SCAN single point (9 atoms, 243 k-points): 22 s on 4 vCPUs (Intel Xeon).", "Together these used 2.7 vCPU-minutes."]}}